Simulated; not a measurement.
{"series": "Wet etching by H₃O⁺ (hydrolysis), with 3 further water molecules: MH₂ with two M′H₃ groups, one of which leaves", "what_changes": "the elements M and M′", "about": "These values are gathered from the members' own records, and the series may have further members that aren't given here. A pair of members is compared in the methods that have both. The methods disagree on it if two put it in opposite orders, each by more than any stated margin, and it's otherwise too close to tell if one is within that margin. Signs are counted likewise. A percentage is null where the mean size is within the margin. Agreement between methods doesn't show that they're right.", "quantities": [{"quantity": "the free-energy barrier at 25 °C, in kJ/mol, as the largest rise from the separate reactants, their complex or an intermediate", "methods_and_checks": ["Each cluster is a free molecule, whose name gives the bond that breaks after a dash, or as atoms 1 and 2 of its SMILES, and one step's rate isn't a film's etch rate. The functionals' values are def2-TZVPD single points by PySCF 2.15.1, in SMD water unless another continuum is named, on B3LYP-D4's structures, which a learned potential proposed, and with B3LYP-D4's vibrations. Any CCSD(T) is Psi4 1.11's DLPNO, with MP2's correction to the basis limit and ωB97M-V's solvation. The separate reactants are the cluster alone, and the etchant with its waters, each at 1 mol/L but for water, which is pure. Every method's barrier is along the path whose top is the lowest found by ωB97M-V, though it may start from a minimum beside that path, and every method's highest free energy is on that same path, which needn't be the lowest by the other methods. These calculations missed their check against measurements. ωB97M-V's barriers are 13 kJ/mol (17%) off on average for molecules in water, and order 49 of 53 clearly different pairs rightly, but its differences are about as far off as the measured ones are large. Against films' etch rates it's 27 kJ/mol (30%) off for Si, Ge and their compounds, and 44 (54%) too low for metals' oxides. It orders only 24 of 35 clear pairs of films rightly, and wrongly makes nitride faster than silica in dilute HF, and Ge slower than Si in H₂O₂.", {"for": ["SiH₂(SiH₃)–SiH₃", "SiH₂(GeH₃)–GeH₃"], "about": "H₃O⁺ has to stay beside the bond, and one of its own few waters attacks, so its barrier is probably higher than in a bath. "}, "Water's own path also runs in such a bath, so a barrier above water's doesn't mean that this etchant slows the step."], "members": [{"member": "SiH₂(SiH₃)–SiH₃", "note": "Direct.", "PBE0-D3(BJ)": 174.5, "r²SCAN-D4": 168.4, "LC-ωPBE-D3(BJ)": 185.8, "CCSD(T)": 193.4, "ωB97M-V in C-PCM": 185.3}, {"member": "SiH₂(GeH₃)–GeH₃", "note": "Direct.", "PBE0-D3(BJ)": 163.1, "r²SCAN-D4": 157.6, "LC-ωPBE-D3(BJ)": 177.4, "ωB97M-V in C-PCM": 187.7}, {"member": "GeH₂(SiH₃)–SiH₃", "note": "Direct.", "ωB97M-V": 204.9, "PBE0-D3(BJ)": 198.6, "r²SCAN-D4": 190.6, "LC-ωPBE-D3(BJ)": 210.9, "ωB97M-V in C-PCM": 207.7}, {"member": "GeH₂(GeH₃)–GeH₃", "note": "Direct.", "ωB97M-V": 192.7, "PBE0-D3(BJ)": 190.1, "r²SCAN-D4": 181.7, "LC-ωPBE-D3(BJ)": 201.2, "ωB97M-V in C-PCM": 205.5}]}, {"quantity": "the path's highest free energy above the separate reactants at 25 °C, in kJ/mol", "methods_and_checks": ["Each cluster is a free molecule, whose name gives the bond that breaks after a dash, or as atoms 1 and 2 of its SMILES, and one step's rate isn't a film's etch rate. The functionals' values are def2-TZVPD single points by PySCF 2.15.1, in SMD water unless another continuum is named, on B3LYP-D4's structures, which a learned potential proposed, and with B3LYP-D4's vibrations. Any CCSD(T) is Psi4 1.11's DLPNO, with MP2's correction to the basis limit and ωB97M-V's solvation. The separate reactants are the cluster alone, and the etchant with its waters, each at 1 mol/L but for water, which is pure. Every method's barrier is along the path whose top is the lowest found by ωB97M-V, though it may start from a minimum beside that path, and every method's highest free energy is on that same path, which needn't be the lowest by the other methods. These calculations missed their check against measurements. ωB97M-V's barriers are 13 kJ/mol (17%) off on average for molecules in water, and order 49 of 53 clearly different pairs rightly, but its differences are about as far off as the measured ones are large. Against films' etch rates it's 27 kJ/mol (30%) off for Si, Ge and their compounds, and 44 (54%) too low for metals' oxides. It orders only 24 of 35 clear pairs of films rightly, and wrongly makes nitride faster than silica in dilute HF, and Ge slower than Si in H₂O₂.", {"for": ["SiH₂(SiH₃)–SiH₃", "SiH₂(GeH₃)–GeH₃"], "about": "H₃O⁺ has to stay beside the bond, and one of its own few waters attacks, so its barrier is probably higher than in a bath. "}, "Water's own path also runs in such a bath, so a barrier above water's doesn't mean that this etchant slows the step."], "members": [{"member": "SiH₂(SiH₃)–SiH₃", "PBE0-D3(BJ)": 174.5, "r²SCAN-D4": 168.4, "LC-ωPBE-D3(BJ)": 185.8, "CCSD(T)": 193.4, "ωB97M-V in C-PCM": 185.3}, {"member": "SiH₂(GeH₃)–GeH₃", "PBE0-D3(BJ)": 163.1, "r²SCAN-D4": 157.6, "LC-ωPBE-D3(BJ)": 177.4, "ωB97M-V in C-PCM": 187.7}, {"member": "GeH₂(SiH₃)–SiH₃", "ωB97M-V": 204.9, "PBE0-D3(BJ)": 198.6, "r²SCAN-D4": 190.6, "LC-ωPBE-D3(BJ)": 210.9, "ωB97M-V in C-PCM": 207.7}, {"member": "GeH₂(GeH₃)–GeH₃", "ωB97M-V": 192.7, "PBE0-D3(BJ)": 190.1, "r²SCAN-D4": 181.7, "LC-ωPBE-D3(BJ)": 201.2, "ωB97M-V in C-PCM": 205.5}]}]}